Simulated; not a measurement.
{"series": "Diffusion of In along grain boundaries of Mo (bcc)", "what_changes": "the boundary", "about": "These values are gathered from the members' own records, and the series may have further members that aren't given here. A pair of members is compared in the methods that have both. The methods disagree on it if two put it in opposite orders, each by more than any stated margin, and it's otherwise too close to tell if one is within that margin. Signs are counted likewise. A percentage is null where the mean size is within the margin. Agreement between methods doesn't show that they're right.", "quantities": [{"quantity": "activation energy in the easiest direction, in eV", "methods_and_checks": ["r²SCAN forms and saddles in the DFT code, from a learned potential's search, with the other methods as single points on those structures, scaled to their own lattices. They're at 0 K, with one defect in a small periodic cell. Each activation energy counts from the lowest state in its own cell, so a boundary that binds the mover can have a higher one than the crystal and still carry more. H, B, C, N and O were made to travel only as interstitials. This sort missed its lab check, of activation energies in metals. Differences between guests in one metal were off by 0.41 eV, or 148% of their measured size. Differences between metals' self-diffusion were off by 0.50 eV, or 54% of their measured size. Most guests' measurements are of the triple product, which includes segregation, and were compared with the route's top over the guest in the perfect crystal. The median of three of our higher-energy boundaries stood for a polycrystal. Each was taken in its easiest direction, though a real polycrystal needs the harder ones too."], "members": [{"member": "Σ3 (112)[1-10] symmetric tilt boundary", "r²SCAN": 3.66, "PBEsol": 3.53, "RPBE": 3.29}, {"member": "Σ5 (310)[001] symmetric tilt boundary", "note": "For In as an interstitial, or on a site beside an interstitial Mo atom, at the boundary: its highest hop along [001] moves 5 atoms at once, by 9.7 Å in all, in a cell only 9.3 Å wide, so its barrier may depend on that width.", "r²SCAN": 3.26, "PBEsol": 3.13, "RPBE": 3.01}, {"member": "Σ3 (111)[1-10] symmetric tilt boundary", "r²SCAN": 2.2, "PBEsol": 2.03, "RPBE": 2.01}, {"member": "Σ9 (114)[1-10] symmetric tilt boundary", "note": "For In as an interstitial, or on a site beside an interstitial Mo atom, at the boundary: its highest hop along [1-10] moves 4 atoms at once, by 7.0 Å in all, in a cell only 8.9 Å wide, so its barrier may depend on that width.", "r²SCAN": 3.18, "PBEsol": 3.07, "RPBE": 3.02}, {"member": "Σ5 (210)[001] symmetric tilt boundary", "note": "For In in place of Mo, with one Mo vacancy, at the boundary: in this narrow cell it can travel through its periodic image, by a closed row of displaced atoms or by leaving a part of itself behind, which is no lone defect's route. Such forms, and the hops whose proposed paths do so, were set aside. For In in place of Mo, with one Mo vacancy, at the boundary: its highest hop along [001] moves 6 atoms at once, by 8.3 Å in all, in a cell only 7.0 Å wide, so its barrier may depend on that width. For In as an interstitial, or on a site beside an interstitial Mo atom, at the boundary: in this narrow cell it can travel through its periodic image, by a closed row of displaced atoms or by leaving a part of itself behind, which is no lone defect's route. Such forms, and the hops whose proposed paths do so, were set aside. ", "r²SCAN": 3.43, "PBEsol": 3.45, "RPBE": 3.12}], "agreement": {"margin": 0.05, "all methods": {"on_each_member's_sign": {"agree": 5, "disagree": 0}, "on_each_pair's_order": {"agree": 9, "disagree": 0, "too_close_to_tell": 1}}, "PBEsol against r²SCAN": {"on_each_member's_sign": {"agree": 5, "disagree": 0}, "on_each_pair's_order": {"agree": 10, "disagree": 0}, "mean_difference": -0.104, "mean_absolute_difference_as_percent_of_the_mean_size": 3.6, "mean_absolute_difference_in_changes_between_members_as_percent_of_their_mean_size": 12.6}, "RPBE against r²SCAN": {"on_each_member's_sign": {"agree": 5, "disagree": 0}, "on_each_pair's_order": {"agree": 9, "disagree": 0, "too_close_to_tell": 1}, "mean_difference": -0.256, "mean_absolute_difference_as_percent_of_the_mean_size": 8.1, "mean_absolute_difference_in_changes_between_members_as_percent_of_their_mean_size": 17.0}}}, {"quantity": "segregation energy of the lowest state, in eV (negative where it's bound)", "methods_and_checks": ["r²SCAN forms and saddles in the DFT code, from a learned potential's search, with the other methods as single points on those structures, scaled to their own lattices. They're at 0 K, with one defect in a small periodic cell. Each activation energy counts from the lowest state in its own cell, so a boundary that binds the mover can have a higher one than the crystal and still carry more. H, B, C, N and O were made to travel only as interstitials. This sort missed its lab check, of activation energies in metals. Differences between guests in one metal were off by 0.41 eV, or 148% of their measured size. Differences between metals' self-diffusion were off by 0.50 eV, or 54% of their measured size. Most guests' measurements are of the triple product, which includes segregation, and were compared with the route's top over the guest in the perfect crystal. The median of three of our higher-energy boundaries stood for a polycrystal. Each was taken in its easiest direction, though a real polycrystal needs the harder ones too."], "members": [{"member": "Σ3 (112)[1-10] symmetric tilt boundary", "r²SCAN": -0.23, "PBEsol": -0.2, "RPBE": -0.21}, {"member": "Σ5 (310)[001] symmetric tilt boundary", "note": "For In as an interstitial, or on a site beside an interstitial Mo atom, at the boundary: its highest hop along [001] moves 5 atoms at once, by 9.7 Å in all, in a cell only 9.3 Å wide, so its barrier may depend on that width.", "r²SCAN": -0.61, "PBEsol": -0.59, "RPBE": -0.62}, {"member": "Σ3 (111)[1-10] symmetric tilt boundary", "r²SCAN": -1.16, "PBEsol": -1.03, "RPBE": -1.08}, {"member": "Σ9 (114)[1-10] symmetric tilt boundary", "note": "For In as an interstitial, or on a site beside an interstitial Mo atom, at the boundary: its highest hop along [1-10] moves 4 atoms at once, by 7.0 Å in all, in a cell only 8.9 Å wide, so its barrier may depend on that width.", "r²SCAN": -1.45, "PBEsol": -1.41, "RPBE": -1.44}, {"member": "Σ5 (210)[001] symmetric tilt boundary", "note": "For In in place of Mo, with one Mo vacancy, at the boundary: in this narrow cell it can travel through its periodic image, by a closed row of displaced atoms or by leaving a part of itself behind, which is no lone defect's route. Such forms, and the hops whose proposed paths do so, were set aside. For In in place of Mo, with one Mo vacancy, at the boundary: its highest hop along [001] moves 6 atoms at once, by 8.3 Å in all, in a cell only 7.0 Å wide, so its barrier may depend on that width. For In as an interstitial, or on a site beside an interstitial Mo atom, at the boundary: in this narrow cell it can travel through its periodic image, by a closed row of displaced atoms or by leaving a part of itself behind, which is no lone defect's route. Such forms, and the hops whose proposed paths do so, were set aside. ", "r²SCAN": -1.12, "PBEsol": -1.02, "RPBE": -1.07}], "agreement": {"margin": 0.05, "all methods": {"on_each_member's_sign": {"agree": 5, "disagree": 0}, "on_each_pair's_order": {"agree": 9, "disagree": 0, "too_close_to_tell": 1}}, "PBEsol against r²SCAN": {"on_each_member's_sign": {"agree": 5, "disagree": 0}, "on_each_pair's_order": {"agree": 9, "disagree": 0, "too_close_to_tell": 1}, "mean_difference": 0.064, "mean_absolute_difference_as_percent_of_the_mean_size": 7.0, "mean_absolute_difference_in_changes_between_members_as_percent_of_their_mean_size": 9.7}, "RPBE against r²SCAN": {"on_each_member's_sign": {"agree": 5, "disagree": 0}, "on_each_pair's_order": {"agree": 9, "disagree": 0, "too_close_to_tell": 1}, "mean_difference": 0.03, "mean_absolute_difference_as_percent_of_the_mean_size": 3.7, "mean_absolute_difference_in_changes_between_members_as_percent_of_their_mean_size": 7.4}}}, {"quantity": "activation energy in the easiest direction less the perfect crystal's, in eV", "methods_and_checks": ["r²SCAN forms and saddles in the DFT code, from a learned potential's search, with the other methods as single points on those structures, scaled to their own lattices. They're at 0 K, with one defect in a small periodic cell. Each activation energy counts from the lowest state in its own cell, so a boundary that binds the mover can have a higher one than the crystal and still carry more. H, B, C, N and O were made to travel only as interstitials. This sort missed its lab check, of activation energies in metals. Differences between guests in one metal were off by 0.41 eV, or 148% of their measured size. Differences between metals' self-diffusion were off by 0.50 eV, or 54% of their measured size. Most guests' measurements are of the triple product, which includes segregation, and were compared with the route's top over the guest in the perfect crystal. The median of three of our higher-energy boundaries stood for a polycrystal. Each was taken in its easiest direction, though a real polycrystal needs the harder ones too."], "members": [{"member": "Σ3 (112)[1-10] symmetric tilt boundary", "r²SCAN": -0.45, "PBEsol": -0.41, "RPBE": -0.37}, {"member": "Σ5 (310)[001] symmetric tilt boundary", "note": "For In as an interstitial, or on a site beside an interstitial Mo atom, at the boundary: its highest hop along [001] moves 5 atoms at once, by 9.7 Å in all, in a cell only 9.3 Å wide, so its barrier may depend on that width.", "r²SCAN": -0.85, "PBEsol": -0.81, "RPBE": -0.65}, {"member": "Σ3 (111)[1-10] symmetric tilt boundary", "r²SCAN": -1.9, "PBEsol": -1.91, "RPBE": -1.65}, {"member": "Σ9 (114)[1-10] symmetric tilt boundary", "note": "For In as an interstitial, or on a site beside an interstitial Mo atom, at the boundary: its highest hop along [1-10] moves 4 atoms at once, by 7.0 Å in all, in a cell only 8.9 Å wide, so its barrier may depend on that width.", "r²SCAN": -0.92, "PBEsol": -0.88, "RPBE": -0.64}, {"member": "Σ5 (210)[001] symmetric tilt boundary", "note": "For In in place of Mo, with one Mo vacancy, at the boundary: in this narrow cell it can travel through its periodic image, by a closed row of displaced atoms or by leaving a part of itself behind, which is no lone defect's route. Such forms, and the hops whose proposed paths do so, were set aside. For In in place of Mo, with one Mo vacancy, at the boundary: its highest hop along [001] moves 6 atoms at once, by 8.3 Å in all, in a cell only 7.0 Å wide, so its barrier may depend on that width. For In as an interstitial, or on a site beside an interstitial Mo atom, at the boundary: in this narrow cell it can travel through its periodic image, by a closed row of displaced atoms or by leaving a part of itself behind, which is no lone defect's route. Such forms, and the hops whose proposed paths do so, were set aside. ", "r²SCAN": -0.68, "PBEsol": -0.49, "RPBE": -0.54}], "agreement": {"margin": 0.05, "all methods": {"on_each_member's_sign": {"agree": 5, "disagree": 0}, "on_each_pair's_order": {"agree": 9, "disagree": 0, "too_close_to_tell": 1}}, "PBEsol against r²SCAN": {"on_each_member's_sign": {"agree": 5, "disagree": 0}, "on_each_pair's_order": {"agree": 10, "disagree": 0}, "mean_difference": 0.06, "mean_absolute_difference_as_percent_of_the_mean_size": 6.7, "mean_absolute_difference_in_changes_between_members_as_percent_of_their_mean_size": 12.7}, "RPBE against r²SCAN": {"on_each_member's_sign": {"agree": 5, "disagree": 0}, "on_each_pair's_order": {"agree": 9, "disagree": 0, "too_close_to_tell": 1}, "mean_difference": 0.19, "mean_absolute_difference_as_percent_of_the_mean_size": 19.8, "mean_absolute_difference_in_changes_between_members_as_percent_of_their_mean_size": 16.2}}}, {"quantity": "activation energy of that mover's dilute flux in the easiest direction less the perfect crystal's, in eV (with the segregation energy counted)", "methods_and_checks": ["r²SCAN forms and saddles in the DFT code, from a learned potential's search, with the other methods as single points on those structures, scaled to their own lattices. They're at 0 K, with one defect in a small periodic cell. Each activation energy counts from the lowest state in its own cell, so a boundary that binds the mover can have a higher one than the crystal and still carry more. H, B, C, N and O were made to travel only as interstitials. This sort missed its lab check, of activation energies in metals. Differences between guests in one metal were off by 0.41 eV, or 148% of their measured size. Differences between metals' self-diffusion were off by 0.50 eV, or 54% of their measured size. Most guests' measurements are of the triple product, which includes segregation, and were compared with the route's top over the guest in the perfect crystal. The median of three of our higher-energy boundaries stood for a polycrystal. Each was taken in its easiest direction, though a real polycrystal needs the harder ones too."], "members": [{"member": "Σ3 (112)[1-10] symmetric tilt boundary", "r²SCAN": -0.67, "PBEsol": -0.61, "RPBE": -0.58}, {"member": "Σ5 (310)[001] symmetric tilt boundary", "note": "For In as an interstitial, or on a site beside an interstitial Mo atom, at the boundary: its highest hop along [001] moves 5 atoms at once, by 9.7 Å in all, in a cell only 9.3 Å wide, so its barrier may depend on that width.", "r²SCAN": -1.45, "PBEsol": -1.4, "RPBE": -1.27}, {"member": "Σ3 (111)[1-10] symmetric tilt boundary", "r²SCAN": -3.06, "PBEsol": -2.94, "RPBE": -2.74}, {"member": "Σ9 (114)[1-10] symmetric tilt boundary", "note": "For In as an interstitial, or on a site beside an interstitial Mo atom, at the boundary: its highest hop along [1-10] moves 4 atoms at once, by 7.0 Å in all, in a cell only 8.9 Å wide, so its barrier may depend on that width.", "r²SCAN": -2.37, "PBEsol": -2.29, "RPBE": -2.08}, {"member": "Σ5 (210)[001] symmetric tilt boundary", "note": "For In in place of Mo, with one Mo vacancy, at the boundary: in this narrow cell it can travel through its periodic image, by a closed row of displaced atoms or by leaving a part of itself behind, which is no lone defect's route. Such forms, and the hops whose proposed paths do so, were set aside. For In in place of Mo, with one Mo vacancy, at the boundary: its highest hop along [001] moves 6 atoms at once, by 8.3 Å in all, in a cell only 7.0 Å wide, so its barrier may depend on that width. For In as an interstitial, or on a site beside an interstitial Mo atom, at the boundary: in this narrow cell it can travel through its periodic image, by a closed row of displaced atoms or by leaving a part of itself behind, which is no lone defect's route. Such forms, and the hops whose proposed paths do so, were set aside. ", "r²SCAN": -1.79, "PBEsol": -1.51, "RPBE": -1.61}], "agreement": {"margin": 0.05, "all methods": {"on_each_member's_sign": {"agree": 5, "disagree": 0}, "on_each_pair's_order": {"agree": 10, "disagree": 0}}, "PBEsol against r²SCAN": {"on_each_member's_sign": {"agree": 5, "disagree": 0}, "on_each_pair's_order": {"agree": 10, "disagree": 0}, "mean_difference": 0.118, "mean_absolute_difference_as_percent_of_the_mean_size": 6.3, "mean_absolute_difference_in_changes_between_members_as_percent_of_their_mean_size": 9.1}, "RPBE against r²SCAN": {"on_each_member's_sign": {"agree": 5, "disagree": 0}, "on_each_pair's_order": {"agree": 10, "disagree": 0}, "mean_difference": 0.212, "mean_absolute_difference_as_percent_of_the_mean_size": 11.3, "mean_absolute_difference_in_changes_between_members_as_percent_of_their_mean_size": 10.0}}}]}